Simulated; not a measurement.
{"material": "Pm-3m SrTiO₃(100) on F-43m ZnTe(100)", "family": "junctions of semiconductors and insulators", "design": {"substrate": "ZnTe", "film": "SrTiO3", "fit": 1}, "method": "One abrupt interface between two stoichiometric slabs in vacuum, at 0 K, with the film strained to the substrate. Indices are on the axes of each space group's standard setting. Each crystal was relaxed beforehand in r²SCAN+rVV10 in VASP. The learned potential PET-MAD ranked its faces and endings, and with D3 chose the arrangement, and but for magnetic metals and some other magnets set the film's thinning and inner displacements and each slab's far face, which DFT holds as they are. r²SCAN+rVV10 in our DFT code (PAW, 480 eV, dipole correction) relaxed up to 6 Å on each side of the interface, and the same atoms of each slab alone, for up to three pairs of endings. The values are those of the pair with the highest work of separation less the cost of its two cuts, which is the potential's less what the bare slabs gain in DFT. Band edges are those of the unstrained bulk crystals in HSE06, plus any spin–orbit shift from r²SCAN in VASP, lined up by the atoms' potentials in each slab's middle, and followed to the interface along any field there.", "check_against_measurements": {"summary": "The valence offsets were compared with published measurements on 103 pairs, whatever face was measured, and the conduction offsets on 40, many of them derived from measured gaps. They were 0.91 and 0.93 eV off (root mean square). Half of the valence offsets were within 0.38 eV, but 19 missed by over 1 eV, and the worst by 3.9 eV. Sorted afterwards, those with a face that is said to be made neutral by a partly filled plane, or with a warning of a field, did no better than predicting no change, and those with a gap of over 6 eV were about 1.2 eV off. The work and the dipole are unchecked. About a fifth of the library was added after this comparison: most of its magnets, ordered alloys and semimetals, every crystal of over 24 atoms, and those with Pr, Nd or a noble gas.", "properties": {"valence offset": {"bar": "missed, with a mean error in a change of 0.92 eV, against a bar of 0.35 and 1.76 for predicting no change", "least_change_taken_as_resolved": "0.95 eV"}, "conduction offset": {"bar": "missed, with a mean error in a change of 0.70 eV, against a bar of 0.35 and 1.42 for predicting no change", "least_change_taken_as_resolved": "0.95 eV"}}}, "known_limit": "Our DFT code often warns that a k-mesh, which is shifted off Γ, lacks the crystal's symmetry. For 107 bulk crystals with that warning, the HSE06 gaps were within 0.1 eV of VASP's. Its effect on the slabs is untested.", "warnings": ["Nothing tests how far the two crystals would react in time, or whether this interface could be grown. Other faces, endings or oxygen contents can give very different values."], "caution": "Some of these results are doubtful; see the notes after them.", "substrate": {"formula": "ZnTe", "space_group": "F-43m", "lattice_lengths_A": [6.085, 6.085, 6.085], "face": "(100)", "cells_in_the_ending": 2, "outer_planes_before_relaxing": "Zn, Te₂ at 1.5 Å", "on_the_relaxed_bare_face": "each element's outermost atom lies at a depth of 0.0 Å for Zn and 0.1 Å for Te", "hse06_gap_eV": 2.03, "r2scan_rvv10_gap_without_spin_orbit_coupling_eV": 1.83, "spin_orbit_coupling_included": true, "bare_ionisation_energy_eV": 5.16, "bare_electron_affinity_eV": 3.13}, "film": {"formula": "SrTiO3", "space_group": "Pm-3m", "lattice_lengths_A": [3.902, 3.902, 3.902], "face": "(100)", "cells_in_the_ending": 1, "outer_planes_before_relaxing": "SrO, TiO₂ at 2.0 Å", "on_the_relaxed_bare_face": "each element's outermost atom lies at a depth of 0.0 Å for O, 0.2 Å for Sr and 1.9 Å for Ti", "note": "The lattice lengths are the unstrained crystal's, and the bare levels the strained film's.", "hse06_gap_eV": 3.34, "r2scan_rvv10_gap_without_spin_orbit_coupling_eV": 2.27, "spin_orbit_coupling_included": true, "bare_ionisation_energy_eV": 4.54, "bare_electron_affinity_eV": 1.2}, "fit": "5 cells of SrTiO₃(100) on 4 of ZnTe(100), with [02-1] along [01-1], in 74.1 Å² and 173 atoms; the film is strained by −1.4% and −1.4% in the plane and +1.1% along its normal", "values": {"valence_offset_eV": -2.08, "conduction_offset_eV": -0.78, "work_of_separation_J_per_m2": 0.76, "shortest_distance_across_A": 1.93, "interface_dipole_eV": -2.71, "alignment": "staggered (type II), with the lower conduction edge in SrTiO₃ and the higher valence edge in ZnTe"}, "standard_errors": {}, "definitions": {"valence_offset_eV": "The film's valence edge less the substrate's.", "conduction_offset_eV": "The film's conduction edge less the substrate's.", "work_of_separation_J_per_m2": "The energy to part the interface into two relaxed slabs, with the film still strained.", "shortest_distance_across_A": "The shortest distance between an atom of the substrate and one of the film.", "interface_dipole_eV": "How far joining raises the film's levels against the substrate's, from where a common vacuum level puts them."}, "search": ["the learned potential PET-MAD, with D3's dispersion, relaxed 32 placings of 4 pairs of endings, and has a work of separation of 0.78 J/m² for this one", "ZnTe(100) is made neutral by a partly filled outer plane, and ends, before relaxing and in 2 cells of its face, in Zn, Te₂ at 1.5 Å", "SrTiO₃ ends, before relaxing and in one cell of its face, in SrO, TiO₂ at 2.0 Å"], "other_endings": ["in the same DFT with SrTiO₃ ending in TiO₂, SrO at 2.0 Å, which ranks 0.13 J/m² behind: valence offset −3.06 eV, conduction offset −1.76 eV, dipole −1.06 eV and work of separation 0.64 J/m², with a bare ionisation energy of 7.17 eV for SrTiO₃ and O–Zn nearest across (its joined cell's furthest atom, of Zn, moved 0.68 Å; less sure, for charge in r²SCAN's own bands and a rearranged bare slab)", "in the same DFT with ZnTe ending in Te, Zn₂ at 1.5 Å, which ranks 0.75 J/m² behind: valence offset +0.65 eV, conduction offset +1.95 eV, dipole −0.98 eV and work of separation 0.25 J/m², with a bare ionisation energy of 6.17 eV for ZnTe and O–Te nearest across (its joined cell's furthest atom, of Zn, moved 0.75 Å; less sure, for a field in a slab, next to no gap in the joined cell and states deep in a bare slab's gap)"], "bonding": "shortest distance across 1.93 Å (O–Zn, the film's atom first); contacts within 1.17 times their covalent radii and 0.7 Å of both atoms' shortest: O–Zn 2.7 per nm² at 1.93 Å, Sr–Te 8.1 per nm² at 3.31–3.80 Å", "structure": {"cell_A": [[0.0, 8.606, 0.0], [-8.606, 0.0, 0.0], [0.0, 0.0, 50.4]], "symbols": "Zn Te Te Zn Zn Te Te Zn Zn Te Te Zn Zn Te Te Zn Zn Te Te Zn Zn Te Te Zn Zn Te Te Zn Zn Te Te Zn Zn Te Te Zn Zn Te Te Zn Zn Te Te Zn Zn Te Te Zn Ti O O Sr O Ti O O Sr O Ti O O Sr O Ti O O Sr O Ti O O Sr O Ti O O Sr O Ti O O Sr O Ti O O Sr O Ti O O Sr O Ti O O Sr O Ti O O Sr O Ti O O Sr O Ti O O Sr O Ti O O Sr O Ti O O Sr O Ti O O Sr O Ti O O Sr O Ti O O Sr O Ti O O Sr O Ti O O Sr O Ti O O Sr O Ti O O Sr O Ti O O Sr O Ti O O Sr O Ti O O Sr O", "substrate_atoms": 48, "positions_from_the_learned_potential_A": [[-4.31, 4.31, 7.16], [-8.6, 6.18, 7.2], [-8.6, 2.44, 7.21], [-2.15, 6.45, 8.8], [-2.15, 2.15, 8.8], [-2.16, 4.3, 10.33], [-6.44, 4.3, 10.33], [-4.3, 4.3, 11.86], [0.0, 4.3, 11.86], [0.0, 6.45, 13.38], [0.0, 2.15, 13.38], [-2.15, 6.45, 14.9], [-2.15, 2.15, 14.9], [-2.15, 4.3, 16.42], [-6.45, 4.3, 16.42], [-4.3, 4.3, 17.94], [0.0, 4.3, 17.94], [-0.02, 6.45, 19.42], [-0.04, 2.15, 19.5], [-2.15, 6.45, 20.96], [-2.16, 2.14, 21.13], [-2.1, 4.4, 22.62], [-6.15, 4.34, 22.42], [-8.34, 5.1, 23.48], [-0.0, 0.01, 7.16], [-4.3, 1.87, 7.2], [-4.3, 6.74, 7.21], [-6.45, 2.15, 8.8], [-6.45, 6.46, 8.8], [-6.47, 0.0, 10.33], [-2.14, 0.0, 10.33], [0.0, 0.0, 11.86], [-4.3, 0.0, 11.86], [-4.3, 2.15, 13.38], [-4.3, 6.45, 13.38], [-6.45, 2.15, 14.9], [-6.45, 6.45, 14.9], [-6.45, 0.0, 16.42], [-2.15, 0.0, 16.42], [0.0, 0.0, 17.94], [-4.3, 0.0, 17.94], [-4.27, 2.15, 19.5], [-4.28, 6.46, 19.42], [-6.46, 2.13, 20.97], [-6.45, 6.45, 20.87], [-6.76, 8.54, 22.44], [-2.21, 8.49, 22.62], [-4.56, 7.76, 23.48], [-6.44, 2.1, 43.14], [-7.29, 3.83, 43.24], [-8.15, 1.24, 43.24], [-0.41, 2.96, 41.38], [-6.43, 2.1, 41.29], [-6.44, 2.1, 39.3], [-7.29, 3.83, 39.32], [-8.15, 1.25, 39.32], [-0.41, 2.97, 37.37], [-6.44, 2.1, 37.37], [-6.44, 2.1, 35.39], [-7.3, 3.83, 35.39], [-8.16, 1.24, 35.39], [-0.41, 2.97, 33.42], [-6.44, 2.1, 33.42], [-6.44, 2.1, 31.45], [-7.3, 3.83, 31.45], [-8.16, 1.24, 31.45], [-0.41, 2.94, 29.52], [-6.43, 2.11, 29.52], [-6.44, 2.11, 27.44], [-7.31, 3.85, 27.46], [-8.15, 1.25, 27.61], [-0.45, 2.91, 25.69], [-6.44, 2.11, 25.6], [-3.0, 3.82, 43.14], [-3.84, 5.55, 43.24], [-4.7, 2.97, 43.24], [-5.58, 4.69, 41.38], [-2.99, 3.83, 41.29], [-3.0, 3.82, 39.3], [-3.85, 5.55, 39.32], [-4.71, 2.97, 39.32], [-5.58, 4.69, 37.37], [-2.99, 3.83, 37.37], [-2.99, 3.83, 35.39], [-3.85, 5.55, 35.39], [-4.71, 2.97, 35.39], [-5.58, 4.69, 33.42], [-2.99, 3.83, 33.42], [-2.99, 3.83, 31.45], [-3.85, 5.55, 31.45], [-4.71, 2.97, 31.45], [-5.56, 4.64, 29.51], [-2.99, 3.87, 29.52], [-2.99, 3.83, 27.48], [-3.86, 5.56, 27.47], [-4.73, 2.96, 27.6], [-5.53, 4.67, 25.65], [-3.04, 3.7, 25.65], [-4.72, 7.27, 43.14], [-5.56, 0.38, 43.24], [-6.42, 6.41, 43.24], [-7.3, 8.13, 41.38], [-4.71, 7.27, 41.29], [-4.72, 7.26, 39.3], [-5.57, 0.39, 39.32], [-6.43, 6.41, 39.32], [-7.3, 8.13, 37.37], [-4.71, 7.27, 37.37], [-4.71, 7.27, 35.39], [-5.58, 0.38, 35.39], [-6.44, 6.41, 35.39], [-7.3, 8.13, 33.42], [-4.71, 7.27, 33.42], [-4.71, 7.27, 31.45], [-5.58, 0.38, 31.45], [-6.44, 6.41, 31.45], [-7.31, 8.18, 29.52], [-4.74, 7.25, 29.44], [-4.72, 7.28, 27.53], [-5.57, 0.36, 27.47], [-6.44, 6.41, 27.35], [-7.35, 8.16, 25.66], [-4.64, 7.27, 25.34], [-1.28, 0.38, 43.14], [-2.12, 2.11, 43.24], [-2.98, 8.13, 43.24], [-3.86, 1.24, 41.38], [-1.27, 0.38, 41.29], [-1.28, 0.38, 39.3], [-2.13, 2.11, 39.32], [-2.99, 8.13, 39.32], [-3.85, 1.24, 37.37], [-1.27, 0.38, 37.37], [-1.27, 0.38, 35.39], [-2.13, 2.1, 35.39], [-2.99, 8.13, 35.39], [-3.85, 1.24, 33.42], [-1.27, 0.38, 33.42], [-1.27, 0.38, 31.45], [-2.13, 2.1, 31.45], [-2.99, 8.13, 31.45], [-3.85, 1.28, 29.52], [-1.28, 0.33, 29.52], [-1.27, 0.39, 27.49], [-2.13, 2.1, 27.63], [-3.01, 8.12, 27.48], [-3.81, 1.3, 25.69], [-1.22, 0.49, 25.65], [-8.17, 5.55, 43.14], [-0.4, 7.27, 43.24], [-1.26, 4.69, 43.24], [-2.13, 6.41, 41.38], [-8.15, 5.55, 41.29], [-8.16, 5.54, 39.3], [-0.41, 7.27, 39.32], [-1.27, 4.69, 39.32], [-2.13, 6.41, 37.37], [-8.16, 5.55, 37.37], [-8.16, 5.55, 35.39], [-0.41, 7.27, 35.39], [-1.27, 4.69, 35.39], [-2.13, 6.41, 33.42], [-8.16, 5.55, 33.42], [-8.16, 5.55, 31.45], [-0.41, 7.27, 31.45], [-1.27, 4.69, 31.45], [-2.13, 6.41, 29.51], [-8.13, 5.56, 29.44], [-8.16, 5.55, 27.53], [-0.41, 7.25, 27.48], [-1.26, 4.7, 27.48], [-2.13, 6.42, 25.63], [-8.24, 5.56, 25.34]], "relaxed_positions_A": [[-4.31, 4.31, 7.16], [-8.6, 6.18, 7.2], [-8.6, 2.44, 7.21], [-2.15, 6.45, 8.8], [-2.15, 2.15, 8.8], [-2.16, 4.3, 10.33], [-6.44, 4.3, 10.33], [-4.3, 4.3, 11.86], [0.0, 4.3, 11.86], [0.0, 6.45, 13.38], [0.0, 2.15, 13.38], [-2.15, 6.45, 14.9], [-2.15, 2.15, 14.9], [-2.15, 4.3, 16.42], [-6.45, 4.3, 16.42], [-4.3, 4.3, 17.94], [0.0, 4.3, 17.94], [-0.02, 6.45, 19.42], [-0.04, 2.15, 19.5], [-2.15, 6.45, 20.95], [-2.16, 2.14, 21.12], [-2.09, 4.4, 22.62], [-6.14, 4.34, 22.43], [-8.34, 5.1, 23.49], [-0.0, 0.01, 7.16], [-4.3, 1.87, 7.2], [-4.3, 6.74, 7.21], [-6.45, 2.15, 8.8], [-6.45, 6.46, 8.8], [-6.47, 0.0, 10.33], [-2.14, 0.0, 10.33], [0.0, 0.0, 11.86], [-4.3, 0.0, 11.86], [-4.3, 2.15, 13.38], [-4.3, 6.45, 13.38], [-6.45, 2.15, 14.9], [-6.45, 6.45, 14.9], [-6.45, 0.0, 16.42], [-2.15, 0.0, 16.42], [0.0, 0.0, 17.94], [-4.3, 0.0, 17.94], [-4.27, 2.15, 19.5], [-4.28, 6.46, 19.42], [-6.45, 2.14, 20.96], [-6.45, 6.45, 20.87], [-6.76, 8.55, 22.44], [-2.21, 8.5, 22.62], [-4.56, 7.75, 23.49], [-6.45, 2.11, 43.16], [-7.29, 3.83, 43.26], [-8.15, 1.25, 43.26], [-0.41, 2.97, 41.4], [-6.43, 2.11, 41.31], [-6.44, 2.1, 39.32], [-7.29, 3.83, 39.34], [-8.15, 1.25, 39.34], [-0.41, 2.97, 37.39], [-6.44, 2.11, 37.39], [-6.44, 2.11, 35.41], [-7.3, 3.83, 35.41], [-8.16, 1.25, 35.41], [-0.41, 2.97, 33.44], [-6.44, 2.11, 33.44], [-6.44, 2.11, 31.47], [-7.3, 3.83, 31.47], [-8.16, 1.25, 31.47], [-0.42, 2.94, 29.53], [-6.44, 2.11, 29.54], [-6.44, 2.11, 27.46], [-7.31, 3.85, 27.49], [-8.15, 1.25, 27.62], [-0.44, 2.91, 25.7], [-6.44, 2.11, 25.62], [-3.0, 3.83, 43.16], [-3.85, 5.55, 43.26], [-4.71, 2.97, 43.26], [-5.58, 4.69, 41.4], [-2.99, 3.83, 41.31], [-3.0, 3.83, 39.32], [-3.85, 5.55, 39.34], [-4.71, 2.97, 39.34], [-5.58, 4.69, 37.39], [-2.99, 3.83, 37.39], [-2.99, 3.83, 35.41], [-3.86, 5.55, 35.41], [-4.72, 2.97, 35.41], [-5.58, 4.69, 33.44], [-2.99, 3.83, 33.44], [-2.99, 3.83, 31.47], [-3.86, 5.55, 31.47], [-4.72, 2.97, 31.47], [-5.56, 4.64, 29.53], [-2.99, 3.88, 29.54], [-3.0, 3.83, 27.49], [-3.86, 5.57, 27.49], [-4.73, 2.97, 27.62], [-5.54, 4.67, 25.67], [-3.04, 3.71, 25.66], [-4.72, 7.27, 43.16], [-5.57, 0.39, 43.26], [-6.43, 6.41, 43.26], [-7.3, 8.13, 41.4], [-4.71, 7.27, 41.31], [-4.72, 7.27, 39.32], [-5.57, 0.39, 39.34], [-6.43, 6.41, 39.34], [-7.3, 8.13, 37.39], [-4.72, 7.27, 37.39], [-4.72, 7.27, 35.41], [-5.58, 0.39, 35.41], [-6.44, 6.41, 35.41], [-7.3, 8.13, 33.44], [-4.72, 7.27, 33.44], [-4.72, 7.27, 31.47], [-5.58, 0.39, 31.47], [-6.44, 6.41, 31.47], [-7.32, 8.18, 29.53], [-4.74, 7.25, 29.46], [-4.71, 7.28, 27.55], [-5.57, 0.37, 27.49], [-6.44, 6.41, 27.38], [-7.33, 8.15, 25.68], [-4.65, 7.26, 25.35], [-1.28, 0.39, 43.16], [-2.12, 2.11, 43.26], [-2.98, 8.13, 43.26], [-3.86, 1.25, 41.4], [-1.27, 0.39, 41.31], [-1.28, 0.38, 39.32], [-2.13, 2.11, 39.34], [-2.99, 8.13, 39.34], [-3.86, 1.25, 37.39], [-1.27, 0.39, 37.39], [-1.27, 0.39, 35.41], [-2.13, 2.11, 35.41], [-2.99, 8.13, 35.41], [-3.86, 1.25, 33.44], [-1.27, 0.39, 33.44], [-1.27, 0.39, 31.47], [-2.13, 2.11, 31.47], [-2.99, 8.13, 31.47], [-3.85, 1.28, 29.53], [-1.28, 0.34, 29.54], [-1.27, 0.39, 27.5], [-2.13, 2.11, 27.65], [-3.01, 8.12, 27.49], [-3.83, 1.31, 25.7], [-1.22, 0.49, 25.66], [-8.17, 5.55, 43.16], [-0.4, 7.27, 43.26], [-1.26, 4.69, 43.26], [-2.14, 6.41, 41.4], [-8.16, 5.55, 41.31], [-8.17, 5.55, 39.32], [-0.41, 7.27, 39.34], [-1.27, 4.69, 39.34], [-2.13, 6.41, 37.39], [-8.16, 5.55, 37.39], [-8.16, 5.55, 35.41], [-0.41, 7.27, 35.41], [-1.27, 4.69, 35.41], [-2.13, 6.41, 33.44], [-8.16, 5.55, 33.44], [-8.16, 5.55, 31.47], [-0.41, 7.27, 31.47], [-1.27, 4.69, 31.47], [-2.13, 6.41, 29.52], [-8.13, 5.57, 29.46], [-8.16, 5.55, 27.55], [-0.41, 7.25, 27.5], [-1.26, 4.7, 27.49], [-2.14, 6.42, 25.64], [-8.23, 5.57, 25.35]], "largest_force_eV_per_A": 0.036}, "notes_on_the_results": {"warnings": ["ZnTe's bare levels, and so the dipole, are those of its partly filled plane, and may be far from a real surface's. So may the line-up, where the crystals hardly bond.", "Alone, the slab of SrTiO₃ has states deep in its gap, as a face that isn't fully reconstructed does. Its bare levels, the dipole and the work may therefore be far from a real surface's, and so may the line-up where the crystals hardly bond.", "Alone, the slab of ZnTe has rearranged, moving an atom of Zn by 1.4 Å. Its bare levels are that slab's, and the work is measured against it."]}, "run_times": ["structure search with the learned potential PET-MAD and D3 (173 atoms): 466 s on 16 vCPUs (AMD EPYC).", "r²SCAN+rVV10 potentials and edges of a bulk crystal in our DFT code, 2 runs (2 to 5 atoms): 4 s each on 16 vCPUs (AMD EPYC).", "HSE06 band edges of a bulk crystal in our DFT code, 2 runs (2 to 5 atoms): 5 to 26 s each on 16 vCPUs (Intel Xeon).", "r²SCAN+rVV10 relaxation of a slab in our DFT code, 7 runs (48 to 173 atoms): 50 to 827 s each on 16 vCPUs (AMD EPYC, Intel Xeon).", "r²SCAN+rVV10 single point of a slab in our DFT code, 6 runs (48 to 173 atoms): 46 to 782 s each on 16 vCPUs (AMD EPYC, Intel Xeon).", "r²SCAN+rVV10 single point of a slab in our DFT code (173 atoms): 512 s on 60 vCPUs (AMD EPYC)."]}